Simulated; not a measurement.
{"series": "Single impacts of H on a rearranged form of bare β-Si₃N₄(0001), along the normal, aimed at point 1 of an evenly scattered sequence", "what_changes": "the impact's energy", "about": "These values are gathered from the members' own records, and the series may have further members that aren't given here. A pair of members is compared in the methods that have both. The methods disagree on it if two put it in opposite orders, each by more than any stated margin, and it's otherwise too close to tell if one is within that margin. Signs are counted likewise. A percentage is null where the mean size is within the margin. Agreement between methods doesn't show that they're right.", "quantities": [{"quantity": "the share of its energy that the projectile takes away, in %", "methods_and_checks": ["Each value is from one trajectory of a neutral atom into a slab at rest, by Born–Oppenheimer dynamics in VASP in the functional that is named. It hasn't been checked against measurements. The periodic cells are small, which can change what leaves and the damage. Such cells were tested against much larger ones with Ar, on a learned potential. Where either cell lost an atom off its top, both lost as many in about 70%. The counts of broken bonds differed by 28% of their mean. Bonds are judged by distance."], "members": [{"member": "5 eV", "note": "In r²SCAN: The H is reflected, and keeps 4.50 eV (90.0% of its energy). Nothing else leaves within 87 fs. No bond is left broken or new. Its own record lists a doubt.", "r²SCAN": 90.0, "PBEsol": 90.9, "RPBE": 91.1}, {"member": "25 eV", "note": "In r²SCAN: The H is reflected, and keeps 22.87 eV (91.5% of its energy). Nothing else leaves within 85 fs. No bond is left broken or new.", "r²SCAN": 91.5}]}, {"quantity": "the projectile's greatest depth beneath the host's highest atom, in Å", "methods_and_checks": ["Each value is from one trajectory of a neutral atom into a slab at rest, by Born–Oppenheimer dynamics in VASP in the functional that is named. It hasn't been checked against measurements."], "members": [{"member": "5 eV", "note": "Its own record lists a doubt.", "r²SCAN": 0.92, "PBEsol": 0.95, "RPBE": 1.0}, {"member": "25 eV", "r²SCAN": 1.46}]}, {"quantity": "the greatest kinetic energy of any of the slab's atoms, in eV", "methods_and_checks": ["Each value is from one trajectory of a neutral atom into a slab at rest, by Born–Oppenheimer dynamics in VASP in the functional that is named. It hasn't been checked against measurements."], "members": [{"member": "5 eV", "note": "Its own record lists a doubt.", "r²SCAN": 0.21, "PBEsol": 0.23, "RPBE": 0.2}, {"member": "25 eV", "r²SCAN": 1.4}]}, {"quantity": "the potential energy at the step with the greatest force on the projectile, in eV", "methods_and_checks": ["Single points in VASP on structures from one r²SCAN trajectory for each member, counted from the slab at rest and the projectile far away. All the methods share those structures, and what an impact leaves is partly chance, so their agreement doesn't make a jump between members a trend. No such energy has been checked against a measurement."], "members": [{"member": "5 eV", "note": "Its own record lists a doubt.", "r²SCAN": 4.15, "r²SCAN+rVV10": 4.12, "PBEsol": 4.0, "RPBE": 4.33}, {"member": "25 eV", "r²SCAN": 16.57, "r²SCAN+rVV10": 16.55, "PBEsol": 16.39, "RPBE": 16.75, "HSE06": 16.81}], "agreement": {"margin": 0.2, "all methods": {"on_each_member's_sign": {"agree": 2, "disagree": 0}, "on_each_pair's_order": {"agree": 1, "disagree": 0}}, "r²SCAN+rVV10 against r²SCAN": {"on_each_member's_sign": {"agree": 2, "disagree": 0}, "on_each_pair's_order": {"agree": 1, "disagree": 0}, "mean_difference": -0.025, "mean_absolute_difference_as_percent_of_the_mean_size": 0.2, "mean_absolute_difference_in_changes_between_members_as_percent_of_their_mean_size": 0.1}, "PBEsol against r²SCAN": {"on_each_member's_sign": {"agree": 2, "disagree": 0}, "on_each_pair's_order": {"agree": 1, "disagree": 0}, "mean_difference": -0.165, "mean_absolute_difference_as_percent_of_the_mean_size": 1.6, "mean_absolute_difference_in_changes_between_members_as_percent_of_their_mean_size": 0.2}, "RPBE against r²SCAN": {"on_each_member's_sign": {"agree": 2, "disagree": 0}, "on_each_pair's_order": {"agree": 1, "disagree": 0}, "mean_difference": 0.18, "mean_absolute_difference_as_percent_of_the_mean_size": 1.7, "mean_absolute_difference_in_changes_between_members_as_percent_of_their_mean_size": 0.0}}}]}